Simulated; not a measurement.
{"formula": "Ba8Sc", "space_group": "I4/mmm", "property": "magnetic ground state among collinear orders", "method": {"name": "r²SCAN", "program": "dft", "known_error": "On metals with no moment on V to Ni or in an f shell in our tests, it told rightly whether a magnet has a net moment or is an antiferromagnet in 4 of 7, gave moments to 7 of 18 that have no magnetic order, and made weak magnets' moments several times too large. Its competing phases and elements may have used any of our builds. Put on one zero, their energies agreed within 0.13 meV per atom in nine of ten, but about one magnetic run in fifty ended in another state."}, "notes": ["The moments are spins alone, and a site's is that within a sphere whose radius is about 0.4 of its atom's shortest bond.", "A label such as Ba2 counts that element's sites, in the structure's order.", "r²SCAN can give a metal moments that are too large, or that the real one lacks, and can choose the wrong order."], "caution": "Some of these results are doubtful; see the notes after them.", "structure": {"cell": {"a": 14.971, "c": 4.782}, "sites": [["Ba", "8h", 0.3468, 0.3468, 0], ["Ba", "8i", 0.3295, 0, 0], ["Sc", "2a", 0, 0, 0]], "relaxed_in": "r²SCAN", "starting_structure": "a guess, made by putting other elements into a known structure and scaling its cell"}, "values": {"magnetic_order": "antiferromagnetic", "kind_of_order_is_decided_in_this_method": false, "net_moment_μB_per_formula_unit": 0.0, "list_of_orders": [{"order": "the ground state's order (spins opposed in none of the Sc–Sc pairs at 5.10 Å and all at 10.56 Å)", "energy_meV_per_magnetic_atom": -46}, {"order": "spins opposed in all of the Sc–Sc pairs at 5.10 Å and half at 10.56 Å", "energy_meV_per_magnetic_atom": -37}, {"order": "parallel spins", "energy_meV_per_magnetic_atom": 0}, {"order": "spins opposed in none of the Sc–Sc pairs at 5.10 Å and half at 10.56 Å (0.7 μB on Sc)", "energy_meV_per_magnetic_atom": 3.7}]}, "ground_state": {"method": "r²SCAN", "program": "dft", "energy_above_hull_meV_per_atom": 125}, "notes_on_the_results": {"notes": ["A second start reached a lower form with another magnetic state, so the kind of order isn't decided.", "By their coarse meshes of k-points, the list's energies can be several meV off.", "The crystal's relaxation moved far from the starting structure.", "Started from a learned potential's guess instead, DFT relaxes the crystal into another form, with space group C2/m and 59.85 Å³ per atom, which is 35 meV per atom lower, and which the energy above the hull doesn't count. That form is ferrimagnetic, with moments of up to 0.64 μB within atomic spheres.", "Spins are parallel out to 9.56 Å, and opposed in all of the Sc–Sc pairs at 10.85 Å and in all at 12.79 Å. The spins form alternating (100) layers, 7.5 Å apart.", "This is the lowest state found from 14 collinear starts. The list's distances and energies, per Sc, are from rougher runs with fewer k-points, on one structure from earlier in the search, far from the final one. With the two compared states relaxed and with the full k-points, this state lies 71 meV per Sc below parallel spins.", "By our own fit to the orders' energies, the Sc–Sc pairs at 5.10 Å favour opposed spins, yet this order has them parallel. So a non-collinear order, which this search leaves out, may be lower."]}}